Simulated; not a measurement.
{"property": "how strain changes a point defect's energies", "host": "silicon", "formula": "Si", "defect": "In on a site of Si paired with an interstitial C", "symbol": "In_Si–C_i", "method": "Plane-wave PAW DFT, in a supercell of 256 sites with one k-point away from Γ, Gaussian smearing of 0.01 eV and no symmetry, at 0 K and without vibrations, dispersion or spin–orbit coupling. Each charge starts from its own lowest site, structure and spin, which a search of many sites, rebonded shapes and random moves had found in r²SCAN and HSE06, without strain and with an older build. HSE06 relaxed the atoms to 0.005 eV/Å without strain, and to 0.01 at each strain of the series. DD-r²SCAN and r²SCAN each moved the atoms again, without strain. Each method has its own lattice and elastic constants, and its cutoff's middle is 390 eV in HSE06, 450 eV in DD-r²SCAN and 450 eV in r²SCAN. DD-r²SCAN is a dielectric-dependent global hybrid on r²SCAN, whose 8.5% of exact exchange is the inverse of r²SCAN's optical permittivity. G₀W₀ gives only the slope of the host's gap, on r²SCAN's orbitals and lattice and among 6×6×6 k-points, and warned that its gap or screening isn't converged. Each relaxed cell was searched for lower electronic states, with an open shell's net spin held. A strained one starts from the unstrained structure and magnetic order, so another form may come lower under strain. Dipoles come from the stress less the perfect supercell's, averaged over the defect's own symmetry. Charged formation energies have Kumagai and Oba's correction, with r²SCAN's static permittivity and its slope in the strain. Their dipoles take the band edge's own slope, in place of the program's estimated offset.", "known_error": "Against measurements, and as a share of their mean size, HSE06 missed the volumes of 12 dopants in Si, Ge, GaAs and diamond by 20% on average, the pressure shifts of 16 levels in Si, Ge, GaAs and InP by 19%, and the traceless dipoles of 6 defects in Si and diamond by 26%, with every clear sign right. Most of those levels' shifts are largely the band's own. No other host was checked, and so no oxide or nitride.", "definitions": "Strain and stress are positive in tension. The conventional cell's a lies along x and its b in the plane of x and y, and tensors are listed as xx, yy, zz, yz, xz and xy. The elastic dipole is minus the formation energy's slope in the strain, with the atoms' chemical potentials fixed. The relaxation volume is that energy's slope in the pressure, where 1 Å³ is 6.24 meV/GPa. It's the crystal's change of volume at a fixed number of sites. An atom's listed neighbours are only its nearest, and may leave out bonds that are over about a tenth longer. A charged defect's values depend on where its electrons go, and have the Fermi level tied to the valence band's top unless they name the conduction band. Where a strain splits either edge, dipoles and slopes take its mean, while the series takes the highest valence state and the lowest conduction one. Under biaxial strain the crystal is a film on the named plane with a free face, and under uniaxial stress a bar along the named direction with free sides, both by linear elasticity. Slopes are for the printed orientation under each equivalent plane or direction. The series takes at each sign the one that lowers the energy most, as if the defect could turn. Each charge is oriented and turned by itself, so the difference of two charges' printed slopes needn't be a level's.", "notes": [], "host_crystal": {"space_group": "Fd-3m", "a_b_c_Å": {"HSE06": [5.439, 5.439, 5.439], "DD-r²SCAN": [5.438, 5.438, 5.438], "r²SCAN": [5.444, 5.444, 5.444]}, "volume_per_atom_Å3": {"HSE06": 20.11, "DD-r²SCAN": 20.1, "r²SCAN": 20.17}, "bulk_modulus_GPa": {"HSE06": 98, "DD-r²SCAN": 99, "r²SCAN": 97}, "elastic_constants_in_HSE06_GPa": {"C11": 169, "C12": 63, "C44": 81}, "band_gap_eV": {"HSE06": 1.14, "DD-r²SCAN": 1.13, "r²SCAN": 0.77}, "gap_under_pressure_meV_per_GPa": {"HSE06": -17.8, "DD-r²SCAN": -17.0, "r²SCAN": -17.7, "G₀W₀": -15.4}, "dipole_to_add_per_unit_charge_for_the_conduction_band_in_HSE06_eV": [-1.7, -1.7, -1.7, 0.0, 0.0, 0.0]}, "states": [{"charge": 0, "net_spin_μB": 1, "structure_in_HSE06": {"point_group_within_0.04_Å": "m", "in_words": "One C lies between the sites, with 3 Si at 1.79 to 1.83 Å. One In has 4 Si at 2.53 to 2.74 Å and 1 Si at 3.02 Å, and lies 0.34 Å from a site of Si, which in the perfect crystal has 4 neighbours at a mean 2.35 Å. One Si has 1 C at 1.79 Å and 2 Si at 2.33 Å, and lies 0.74 Å from a site of Si, which in the perfect crystal has 4 neighbours at a mean 2.35 Å. The host's other largest moves are Si by 0.61 Å. The largest moments, in μB, are 0.43 on C.", "nearest_atoms_Å": ["Si -0.53 0.53 0.70", "C -1.06 1.06 -0.93", "In 1.58 -1.58 0.23", "Si -2.28 2.28 -1.44", "Si 0.14 -0.14 -1.60", "Si 0.62 2.27 1.72", "Si -2.27 -0.62 1.72", "Si 0.34 -3.27 1.65", "Si 3.27 -0.34 1.65", "Si 3.11 -3.11 -1.25"]}, "Bader_charges_and_volumes_in_HSE06": "C -2.45 e and 19.5 Å³; In +0.33 e and 23.4 Å³; Si +0.52 e and 17.4 Å³", "elastic_dipole_eV": {"HSE06": [7.5, 7.5, 20.3, -3.8, 3.8, 5.9], "DD-r²SCAN": [7.4, 7.4, 20.7, -3.8, 3.8, 6.0], "r²SCAN": [7.2, 7.2, 20.4, -3.8, 3.8, 5.9]}, "relaxation_volume_Å3": {"HSE06": 19.2, "DD-r²SCAN": 19.2, "r²SCAN": 19.2}, "slopes_of_the_formation_energy": {"meV_per_%_of_biaxial_strain": {"(0 0 1)": {"HSE06": 2, "DD-r²SCAN": 3, "r²SCAN": 5}, "(0 1 0), (1 0 0)": {"HSE06": -223, "DD-r²SCAN": -227, "r²SCAN": -223}}, "meV_per_%_of_strain_under_uniaxial_stress": {"[1 1 0]": {"HSE06": -63, "DD-r²SCAN": -63, "r²SCAN": -60}, "[1 -1 0]": {"HSE06": 64, "DD-r²SCAN": 66, "r²SCAN": 65}, "[1 0 -1], [0 1 1]": {"HSE06": -64, "DD-r²SCAN": -65, "r²SCAN": -65}, "[1 0 1], [0 1 -1]": {"HSE06": -144, "DD-r²SCAN": -147, "r²SCAN": -145}}}}, {"charge": -1, "net_spin_μB": 0, "structure_in_HSE06": {"point_group_within_0.04_Å": "m", "in_words": "One C lies between the sites, with 3 Si at 1.75 to 1.78 Å. One In has 4 Si at 2.54 to 2.72 Å, and lies 0.38 Å from a site of Si, which in the perfect crystal has 4 neighbours at a mean 2.35 Å. One Si has 1 C at 1.75 Å and 2 Si at 2.32 Å, and lies 0.66 Å from a site of Si, which in the perfect crystal has 4 neighbours at a mean 2.35 Å. The host's other largest moves are Si by 0.64 Å.", "nearest_atoms_Å": ["Si -0.55 0.55 0.69", "C -1.03 1.03 -0.93", "In 1.58 -1.58 0.24", "Si -2.24 2.24 -1.43", "Si 0.15 -0.14 -1.56", "Si 0.64 2.22 1.76", "Si -2.22 -0.64 1.76", "Si 0.37 -3.29 1.68", "Si 3.29 -0.37 1.67", "Si 3.13 -3.13 -1.22"]}, "Bader_charges_and_volumes_in_HSE06": "C -2.80 e and 20.4 Å³; In +0.34 e and 23.3 Å³; Si +0.85 e and 15.8 Å³", "elastic_dipole_eV": {"HSE06": [6.1, 6.1, 21.1, -4.1, 4.1, 5.3], "DD-r²SCAN": [6.0, 6.0, 21.5, -4.2, 4.2, 5.5], "r²SCAN": [5.8, 5.8, 21.1, -4.1, 4.1, 5.4]}, "relaxation_volume_Å3": {"HSE06": 18.1, "DD-r²SCAN": 18.1, "r²SCAN": 18.1}, "relaxation_volume_with_the_Fermi_level_at_the_conduction_band_Å3": {"HSE06": 21.0, "DD-r²SCAN": 20.8, "r²SCAN": 20.9}, "slopes_of_the_formation_energy": {"meV_per_%_of_biaxial_strain": {"(0 0 1)": {"HSE06": 35, "DD-r²SCAN": 37, "r²SCAN": 38}, "(0 1 0), (1 0 0)": {"HSE06": -227, "DD-r²SCAN": -231, "r²SCAN": -226}}, "meV_per_%_of_strain_under_uniaxial_stress": {"[1 1 0]": {"HSE06": -40, "DD-r²SCAN": -41, "r²SCAN": -39}, "[1 -1 0]": {"HSE06": 73, "DD-r²SCAN": 75, "r²SCAN": 75}, "[1 0 -1], [0 1 1]": {"HSE06": -62, "DD-r²SCAN": -63, "r²SCAN": -63}, "[1 0 1], [0 1 -1]": {"HSE06": -150, "DD-r²SCAN": -152, "r²SCAN": -150}}}}], "levels": [{"transition": "(0/-1)", "above_the_valence_band_eV": {"HSE06": 0.64, "DD-r²SCAN": 0.63, "r²SCAN": 0.42}, "growth_of_its_distance_from_the_valence_band_meV_per_GPa": {"HSE06": -7, "DD-r²SCAN": -7, "r²SCAN": -7}, "growth_of_its_distance_from_the_conduction_band_meV_per_GPa": {"HSE06": -11, "DD-r²SCAN": -10, "r²SCAN": -10}}], "agreement_of_the_methods": "Each of the defect's volumes and slopes has 3 methods. Of the 16 that aren't close to zero, they agree on every sign, and their range is a median 2% of the largest size. They agree on the order of the charges' volumes.", "series_in_HSE06": {"hydrostatic_pressure": {"volume_change_%": [-1.5, 0.0, 1.5], "pressure_GPa": [1.52, 0.0, -1.42], "band_gap_eV": [1.109, 1.136, 1.162], "charge_0": {"change_in_formation_energy_meV": [178, 0, -175], "mean_distance_from_C_to_its_3_nearest_Si_Å": [1.804, 1.808, 1.812], "mean_distance_from_In_to_its_4_nearest_Si_Å": [2.591, 2.605, 2.619]}, "charge_-1": {"change_in_formation_energy_meV": [167, 0, -166], "mean_distance_from_C_to_its_3_nearest_Si_Å": [1.767, 1.77, 1.774], "mean_distance_from_In_to_its_4_nearest_Si_Å": [2.591, 2.604, 2.618]}, "(0/-1)_above_the_valence_band_eV": [0.628, 0.639, 0.649]}, "biaxial_strain_on_(0 0 1)_unless_another_is_named": {"strain_%": [-2.0, -1.0, 0.0, 1.0, 2.0], "stress_GPa": [-3.92, -1.9, 0.0, 1.8, 3.49], "volume_change_per_unit_strain": 1.26, "band_gap_eV": [0.89, 1.015, 1.136, 0.965, 0.799], "rise_of_the_valence_top_beyond_its_mean_slope_meV": [97, 46, 0, 86, 169], "what_spin–orbit_coupling_would_add_to_that_rise_meV": [0, 0, 0, -14, -16], "charge_0": {"plane": ["(0 0 1)", "(0 0 1)", null, "(0 1 0)", "(0 1 0)"], "change_in_formation_energy_meV": [-25, -7, 0, -225, -455], "mean_distance_from_C_to_its_3_nearest_Si_Å": [1.8, 1.804, 1.808, 1.811, 1.814], "mean_distance_from_In_to_its_4_nearest_Si_Å": [2.58, 2.593, 2.605, 2.616, 2.628]}, "charge_-1": {"plane": ["(0 0 1)", "(0 0 1)", null, "(0 1 0)", "(0 1 0)"], "change_in_formation_energy_meV": [-188, -86, 0, -316, -636], "mean_distance_from_C_to_its_3_nearest_Si_Å": [1.765, 1.768, 1.77, 1.773, 1.777], "mean_distance_from_In_to_its_4_nearest_Si_Å": [2.58, 2.592, 2.604, 2.615, 2.625]}, "(0/-1)_above_the_valence_band_eV": [0.476, 0.56, 0.639, 0.548, 0.458]}, "uniaxial_stress_along_[1 1 0]_unless_another_is_named": {"strain_%": [-1.0, 0.0, 1.0], "stress_GPa": [-1.76, 0.0, 1.7], "volume_change_per_unit_strain": 0.59, "band_gap_eV": [1.027, 1.136, 1.048], "rise_of_the_valence_top_beyond_its_mean_slope_meV": [74, 0, 40], "what_spin–orbit_coupling_would_add_to_that_rise_meV": [-13, 0, -5], "charge_0": {"direction": ["[1 -1 0]", null, "[1 0 1]"], "change_in_formation_energy_meV": [-67, 0, -147], "mean_distance_from_C_to_its_3_nearest_Si_Å": [1.805, 1.808, 1.81], "mean_distance_from_In_to_its_4_nearest_Si_Å": [2.598, 2.605, 2.612]}, "charge_-1": {"direction": ["[1 -1 0]", null, "[1 0 1]"], "change_in_formation_energy_meV": [-150, 0, -191], "mean_distance_from_C_to_its_3_nearest_Si_Å": [1.768, 1.77, 1.772], "mean_distance_from_In_to_its_4_nearest_Si_Å": [2.598, 2.604, 2.611]}, "(0/-1)_above_the_valence_band_eV": [0.556, 0.639, 0.595]}}, "run_times": ["HSE06 relaxation and search for lower states of the perfect supercell, in the DFT code (256 atoms): 30 s on one H200.", "HSE06 relaxation and search for lower states, in the DFT code, 2 runs (257 atoms): 46 to 54 s each on one H100.", "HSE06 relaxations and searches for lower states under strain of the perfect supercell, in the DFT code, 3 runs (256 atoms): 59 to 105 s each on one H100.", "HSE06 relaxations and searches for lower states under strain of the perfect supercell, in the DFT code, 2 runs (256 atoms): 62 to 65 s each on one H200.", "HSE06 relaxations and searches for lower states under strain, in the DFT code, 2 runs (257 atoms): 262 to 275 s each on one H100.", "DD-r²SCAN relaxation and search for lower states of the perfect supercell, in the DFT code (256 atoms): 47 s on one H200.", "DD-r²SCAN relaxation and search for lower states, in the DFT code, 2 runs (257 atoms): 49 to 81 s each on one H100.", "r²SCAN relaxation and search for lower states of the perfect supercell, in the DFT code (256 atoms): 158 s on 16 vCPUs (AMD EPYC).", "r²SCAN relaxation and search for lower states, in the DFT code, 2 runs (257 atoms): 238 to 828 s each on 16 vCPUs (Intel Xeon)."]}